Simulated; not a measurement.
{"material": "amorphous Si₄₁Al₃₁Y₂₈ oxide", "family": "silicate, aluminate and oxynitride glasses", "design": {"Al": 31, "Mg": 0, "Sr": 0, "La": 0, "Y": 28, "Sc": 0, "Ta": 0, "Ti": 0, "nitrogen": 0}, "nominal_atomic_percent": {"Si": 15.16, "Al": 11.46, "Y": 10.35, "O": 63.03}, "method": "One small cell of this glass, which a learned potential quenched from the melt. r²SCAN in the DFT code relaxed the atoms without spin, in a cell whose volume the potential had set, and HSE06 was run on the result. A gap lies between a cell's highest filled and lowest empty levels at Γ, so tail and defect states count. The formation energy is from the elements' crystals and O₂ and N₂ molecules, with no correction. The quench is many orders of magnitude faster than any real melt's, and the glass has no hydrogen or pores, so a deposited film may be denser or lighter. This composition may crystallise or unmix when it is really melted.", "check_against_measurements": "None of these values has been checked against measurements.", "atoms_in_the_cell": {"Al": 10, "O": 51, "Si": 12, "Y": 8}, "shows_crystalline_order": false, "formation_energy_ev_per_atom": -3.231, "r2scan_gap_ev": 4.69, "hse06_gap_ev": 5.786, "relaxation": {"converged": true, "steps": 8, "energy_change_ev": -0.086, "largest_force_left_ev_per_angstrom": 0.015}, "structure_from_the_learned_potential": {"cubic_cell_side_angstrom": 10.249, "positions_angstrom": {"Al": [[9.285, 7.681, 7.232], [5.316, 4.032, 8.881], [8.021, 4.885, 0.32], [5.363, 9.311, 9.757], [4.956, 4.984, 0.993], [1.023, 9.696, 2.303], [3.977, 2.253, 6.605], [8.555, 9.866, 3.004], [2.565, 4.89, 7.239], [2.17, 6.609, 1.717]], "O": [[2.752, 3.88, 3.347], [0.254, 4.518, 3.69], [6.46, 4.17, 0.169], [9.916, 6.208, 8.027], [5.33, 0.989, 6.594], [4.204, 8.395, 8.818], [3.1, 6.515, 7.538], [3.892, 3.727, 7.607], [6.618, 4.254, 7.625], [9.286, 4.253, 9.596], [10.213, 0.336, 6.343], [1.164, 8.111, 1.636], [6.541, 10.036, 8.658], [8.188, 6.639, 0.232], [8.542, 4.543, 2.004], [10.235, 7.977, 5.836], [2.176, 6.442, 3.619], [9.229, 3.836, 6.992], [0.755, 5.471, 1.318], [4.363, 2.574, 4.929], [8.262, 8.288, 2.238], [4.474, 0.326, 0.382], [2.97, 1.181, 7.556], [2.164, 9.37, 5.321], [6.248, 8.445, 0.616], [0.587, 1.422, 9.687], [1.936, 4.696, 5.689], [7.656, 1.809, 7.294], [4.882, 5.127, 4.506], [2.336, 0.534, 1.932], [0.013, 9.717, 3.808], [4.081, 3.569, 0.153], [5.242, 8.604, 5.496], [5.573, 2.177, 8.935], [7.616, 1.123, 2.695], [0.164, 2.803, 1.597], [2.331, 6.867, 10.03], [4.914, 0.973, 2.764], [5.447, 3.633, 2.613], [4.799, 5.801, 9.449], [3.818, 6.006, 1.812], [7.307, 3.274, 5.183], [6.848, 6.973, 4.45], [7.512, 9.598, 4.603], [1.34, 4.129, 8.31], [9.833, 0.185, 1.547], [3.935, 8.762, 2.406], [8.317, 1.669, 0.003], [6.345, 6.218, 1.965], [7.619, 7.972, 6.788], [9.652, 8.728, 8.629]], "Si": [[10.013, 4.59, 8.215], [6.27, 1.167, 7.925], [6.878, 8.282, 5.393], [0.54, 9.422, 5.378], [1.77, 4.96, 4.139], [4.297, 3.781, 3.818], [10.171, 4.321, 2.113], [7.243, 7.46, 1.327], [3.883, 0.037, 1.943], [9.779, 1.589, 0.706], [7.671, 3.427, 6.764], [3.614, 6.859, 9.044]], "Y": [[6.301, 1.269, 4.409], [4.502, 7.165, 3.674], [6.239, 1.969, 1.035], [9.368, 0.555, 8.251], [7.111, 4.994, 3.747], [0.071, 7.334, 10.142], [3.643, 9.367, 6.784], [2.617, 2.333, 9.428]]}}, "structure_relaxed_by_dft": {"cubic_cell_side_angstrom": 10.249, "positions_angstrom": {"Al": [[9.322, 7.69, 7.223], [5.303, 4.039, 8.873], [8.018, 4.88, 0.325], [5.341, 9.295, 9.749], [4.946, 5.019, 0.985], [1.032, 9.708, 2.299], [3.957, 2.26, 6.596], [8.57, 9.868, 3.007], [2.546, 4.888, 7.236], [2.158, 6.597, 1.726]], "O": [[2.768, 3.885, 3.318], [0.258, 4.486, 3.693], [6.442, 4.19, 0.177], [9.927, 6.214, 8.031], [5.325, 1.028, 6.604], [4.148, 8.405, 8.824], [3.061, 6.519, 7.535], [3.865, 3.72, 7.621], [6.608, 4.235, 7.616], [9.263, 4.247, 9.584], [0.035, 0.309, 6.338], [1.171, 8.116, 1.647], [6.492, 10.025, 8.633], [8.173, 6.634, 0.236], [8.535, 4.533, 2.007], [0.039, 7.959, 5.829], [2.159, 6.429, 3.622], [9.221, 3.851, 6.984], [0.737, 5.46, 1.327], [4.342, 2.574, 4.92], [8.252, 8.297, 2.236], [4.47, 0.329, 0.374], [2.96, 1.173, 7.551], [2.213, 9.361, 5.287], [6.233, 8.441, 0.614], [0.581, 1.424, 9.685], [1.958, 4.658, 5.675], [7.658, 1.793, 7.332], [4.885, 5.12, 4.503], [2.343, 0.544, 1.917], [0.038, 9.712, 3.806], [4.061, 3.601, 0.16], [5.275, 8.645, 5.509], [5.568, 2.187, 8.961], [7.615, 1.12, 2.702], [0.152, 2.794, 1.598], [2.319, 6.852, 10.037], [4.916, 0.997, 2.739], [5.47, 3.611, 2.634], [4.784, 5.821, 9.444], [3.812, 6.016, 1.823], [7.318, 3.252, 5.196], [6.857, 6.983, 4.46], [7.542, 9.597, 4.601], [1.322, 4.135, 8.312], [9.833, 0.172, 1.532], [3.956, 8.785, 2.424], [8.304, 1.667, 0.029], [6.326, 6.235, 1.986], [7.663, 7.997, 6.779], [9.701, 8.745, 8.621]], "Si": [[9.999, 4.603, 8.215], [6.254, 1.18, 7.939], [6.9, 8.293, 5.398], [0.587, 9.398, 5.358], [1.775, 4.937, 4.127], [4.3, 3.778, 3.813], [10.161, 4.31, 2.118], [7.233, 7.457, 1.33], [3.884, 0.047, 1.939], [9.77, 1.585, 0.703], [7.671, 3.404, 6.774], [3.582, 6.858, 9.036]], "Y": [[6.304, 1.242, 4.4], [4.501, 7.156, 3.666], [6.232, 1.969, 1.052], [9.417, 0.565, 8.205], [7.092, 4.994, 3.774], [0.054, 7.353, 10.16], [3.654, 9.37, 6.776], [2.634, 2.311, 9.446]]}}, "run_times": ["a learned potential's quench at 7 K/ps in LAMMPS, 4 melts to a run, 4 runs (403 atoms): 3,562 to 3,605 s each on 4 vCPUs (AMD EPYC).", "a learned potential's quench of 6 small cells in LAMMPS (81 atoms): 175 s on 4 vCPUs (Intel Xeon).", "r²SCAN relaxation, 6 runs (79 to 81 atoms): 21 to 108 s each on 16 vCPUs (AMD EPYC, Intel Xeon).", "r²SCAN single point, 6 runs (79 to 81 atoms): 5 to 12 s each on 16 vCPUs (AMD EPYC).", "HSE06 single point, 6 runs (79 to 81 atoms): 11 to 25 s each on 16 vCPUs (AMD EPYC)."]}